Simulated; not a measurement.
{"material": "amorphous Sb₁₈As₉S₇₃", "family": "chalcogenide glasses", "design": {"Ge": 0, "As": 9, "Sb": 18, "Si": 0, "Ga": 0, "chalcogens": {"S": 100}}, "nominal_atomic_percent": {"Sb": 18, "As": 9, "S": 73.0}, "method": "One small cell of this glass. Two learned potentials were used, both NEPs fitted to r²SCAN-D3. The second is the first, fitted further with 1,739 structures of Sb with S, Se or Te. The second quenched this cell from the melt, at the density of its own larger glasses. The first's quench, which is also among the runs, only gave the glass's own record its density. r²SCAN-D3 in the DFT code relaxed the atoms without spin, with the volume held, and HSE06 was run on the result. A gap lies between a cell's highest filled and lowest empty levels at Γ. The gap without tail states leaves about four orbitals per hundred atoms out of each band. The formation energy is from the elements' crystals, with no correction. The quench is many orders of magnitude faster than any real melt's, and the glass has no hydrogen or pores, so a deposited film may be denser or lighter. This composition may crystallise or unmix when it is really melted. The potentials' structures are approximate, which can leave the gaps a little too narrow, and the second's haven't been compared with measurements. No glass with Sb and without Ge was compared with measurements.", "check_against_measurements": "None of these values has been checked against measurements.", "atoms_in_the_cell": {"As": 7, "S": 60, "Sb": 15}, "shows_crystalline_order": false, "formation_energy_ev_per_atom": -0.082, "r2scan_gap_ev": null, "r2scan_gap_without_tail_states_ev": 2.171, "hse06_gap_ev": null, "hse06_gap_without_tail_states_ev": 2.766, "relaxation": {"converged": true, "largest_force_left_ev_per_angstrom": 0.039}, "structure_from_the_learned_potential": {"cubic_cell_side_angstrom": 13.076, "positions_angstrom": {"As": [[11.04, 11.06, 7.614], [7.829, 8.873, 12.021], [3.628, 10.238, 6.278], [1.531, 1.864, 10.55], [3.457, 9.197, 2.777], [8.539, 2.893, 7.906], [11.46, 4.73, 2.215]], "S": [[10.484, 12.881, 8.936], [10.944, 8.307, 6.212], [9.623, 9.452, 5.123], [10.233, 0.777, 3.204], [9.22, 11.86, 11.992], [2.375, 4.318, 5.2], [2.512, 8.755, 9.048], [12.873, 2.388, 0.491], [0.721, 7.764, 8.918], [10.793, 4.114, 7.773], [3.558, 12.213, 5.198], [4.943, 8.668, 1.077], [4.789, 4.946, 0.461], [9.25, 11.152, 6.227], [7.079, 2.157, 0.305], [11.488, 9.889, 0.342], [1.48, 11.27, 11.745], [4.742, 10.338, 13.001], [9.661, 3.857, 1.137], [13.065, 12.438, 11.017], [10.244, 2.575, 10.842], [8.61, 5.967, 3.588], [6.736, 5.234, 9.977], [2.909, 2.306, 4.916], [3.629, 1.462, 0.421], [4.55, 7.029, 6.876], [0.221, 1.557, 2.326], [5.898, 11.781, 0.831], [0.507, 1.966, 8.556], [3.986, 1.206, 8.301], [12.658, 4.964, 11.183], [7.841, 11.574, 10.497], [4.946, 2.545, 5.222], [10.175, 5.776, 8.771], [3.001, 7.129, 3.524], [8.985, 1.376, 6.3], [5.65, 10.439, 7.316], [9.554, 8.386, 10.695], [12.513, 8.059, 4.933], [1.537, 9.298, 1.631], [10.346, 5.113, 4.208], [0.38, 4.316, 5.613], [7.856, 6.925, 0.162], [8.453, 12.802, 8.919], [6.224, 8.483, 10.299], [11.963, 11.679, 1.177], [2.308, 10.584, 8.17], [12.467, 12.402, 6.395], [6.398, 8.357, 4.395], [5.84, 2.009, 8.907], [11.372, 6.803, 1.261], [3.194, 0.349, 9.962], [6.892, 0.053, 3.662], [0.67, 9.667, 5.204], [7.436, 4.438, 6.663], [5.466, 6.658, 10.741], [2.882, 3.75, 10.522], [2.373, 6.989, 12.128], [11.789, 2.036, 3.624], [12.671, 11.345, 4.678]], "Sb": [[9.228, 7.801, 2.028], [5.737, 0.171, 5.843], [6.724, 8.24, 6.849], [0.365, 4.362, 8.117], [5.076, 6.285, 4.524], [10.163, 5.002, 11.169], [8.245, 2.072, 4.062], [5.578, 0.563, 12.25], [5.367, 4.356, 8.078], [1.395, 11.687, 1.119], [5.183, 2.893, 1.708], [2.45, 4.643, 12.811], [10.453, 1.749, 0.082], [11.066, 10.517, 11.0], [0.096, 7.375, 11.361]]}}, "structure_relaxed_by_dft": {"cubic_cell_side_angstrom": 13.076, "positions_angstrom": {"As": [[10.47, 10.806, 7.698], [7.975, 8.792, 11.918], [4.037, 10.204, 6.718], [1.183, 2.559, 10.245], [3.35, 9.047, 3.178], [8.836, 3.084, 7.643], [11.036, 4.665, 2.146]], "S": [[10.516, 12.827, 8.761], [10.224, 8.226, 5.058], [9.372, 10.096, 4.702], [10.17, 0.704, 2.935], [9.247, 12.052, 11.979], [2.312, 4.249, 5.666], [3.31, 8.963, 9.581], [12.81, 2.915, 0.38], [1.774, 7.681, 9.038], [10.415, 4.989, 7.378], [3.7, 11.918, 5.286], [4.912, 8.584, 1.485], [4.91, 4.803, 0.445], [10.569, 11.507, 5.564], [6.887, 1.635, 12.454], [11.494, 9.936, 0.561], [1.476, 11.446, 12.235], [4.607, 9.972, 0.082], [9.362, 3.756, 0.905], [13.04, 12.783, 11.795], [10.489, 3.055, 10.554], [8.012, 5.72, 3.099], [6.671, 4.865, 10.169], [2.328, 2.181, 5.277], [3.502, 1.455, 0.191], [5.059, 6.937, 7.206], [0.13, 1.652, 1.975], [5.779, 11.629, 0.704], [0.346, 2.598, 8.124], [3.742, 1.134, 8.313], [12.701, 5.463, 11.02], [7.98, 11.726, 10.435], [3.982, 1.965, 4.092], [9.939, 6.425, 8.769], [3.055, 6.881, 3.692], [9.735, 1.787, 6.095], [6.166, 10.6, 7.383], [9.981, 8.41, 11.008], [12.099, 8.198, 4.189], [1.478, 9.093, 1.938], [9.723, 5.066, 3.984], [0.375, 4.759, 5.28], [7.561, 6.907, 13.07], [8.51, 0.058, 8.959], [6.596, 8.212, 10.111], [12.028, 11.505, 1.741], [3.058, 10.801, 8.741], [12.746, 10.53, 8.077], [6.291, 8.468, 4.471], [5.568, 1.727, 9.133], [11.027, 6.772, 1.343], [2.414, 0.683, 9.791], [7.073, 13.032, 3.991], [0.346, 8.311, 5.752], [7.141, 3.952, 6.493], [5.596, 6.553, 10.683], [2.8, 4.156, 10.203], [2.572, 7.028, 12.554], [11.867, 1.828, 3.499], [0.553, 10.301, 6.254]], "Sb": [[8.833, 7.759, 1.915], [5.395, 0.565, 5.655], [7.057, 8.369, 6.833], [13.001, 4.935, 7.747], [5.18, 6.3, 4.765], [10.214, 5.553, 11.153], [8.391, 2.07, 3.996], [5.089, 0.049, 11.928], [5.302, 4.079, 8.284], [1.424, 11.507, 1.662], [5.469, 2.537, 1.19], [2.616, 4.584, 12.695], [10.579, 1.988, 12.72], [11.387, 10.879, 11.315], [0.621, 7.708, 11.263]]}}, "notes_on_the_results": {"why_null": "Values of r2scan_gap_ev and hse06_gap_ev that aren't known to be sound are left out."}, "run_times": ["the first learned potential's quench at 0.5 K/ps in LAMMPS, 4 melts to a run, 4 runs (400 atoms): 5,301 to 6,428 s each on 4 vCPUs (AMD EPYC).", "the second learned potential's quench at 0.5 K/ps in LAMMPS, 16 melts to a run: 8,603 s on 16 vCPUs (AMD EPYC).", "the second learned potential's quench of small cells in LAMMPS, 6 cells to a run: 139 s on 8 vCPUs (AMD EPYC).", "r²SCAN-D3 relaxation of the atoms in the DFT code, 6 cells to a run: 548 s on 16 vCPUs (Intel Xeon).", "HSE06 single point, 6 cells to a run: 237 s on 16 vCPUs (Intel Xeon).", "r²SCAN-D3 single point, 6 cells to a run: 95 s on 16 vCPUs (AMD EPYC)."]}